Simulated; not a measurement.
{"formula": "La3Pt2B2N3", "space_group": "I4/mmm", "property": "plasma frequency and Fermi velocity", "method": {"name": "r²SCAN", "program": "The DFT code and BoltzTraP2 26.3.1", "known_error": "In our tests on 28 metals, its plasma frequencies missed the measured ones by 13% in the median and were mostly too high, most of all in the magnets Fe and FeSn, at 1.7 and 2.6 times the measured."}, "notes": ["BoltzTraP2 interpolated the bands from 157 irreducible k-points. The sums over the Fermi surface are at 300 K, without spin–orbit coupling. The plasma frequency is Drude's, unscreened. All electrons are taken to have one mean free path λ, which isn't calculated. Correlations that make electrons heavier are left out."], "structure": {"cell": {"a": 3.821, "c": 20.968}, "sites": [["La", "2a", 0, 0, 0], ["La", "4e", 0, 0, 0.3766], ["Pt", "4d", 0, 0.5, 0.25], ["B", "4e", 0, 0, 0.1891], ["N", "2b", 0, 0, 0.5], ["N", "4e", 0, 0, 0.1206]], "relaxed_in": "r²SCAN", "starting_structure": "a guess, made by putting other elements into a known structure and scaling its cell"}, "values": {"plasma_frequency_eV": 3.67, "rms_fermi_velocity_1e5_m_per_s": 6.04, "resistivity_times_mean_free_path_1e-16_ohm_m2": 22.5, "lowest_plasma_frequency_eV": 2.81, "highest_plasma_frequency_eV": 4.03, "resistivity_times_mean_free_path_along_best_axis_1e-16_ohm_m2": 18.1, "resistivity_times_mean_free_path_along_worst_axis_1e-16_ohm_m2": 43.7}, "ground_state": {"method": "r²SCAN", "program": "dft", "energy_above_hull_meV_per_atom": 94, "magnetic_order": "none"}, "notes_on_the_results": {"notes": ["The plasma frequency is 4.03 eV in the ab plane and 2.81 along c, with a root mean square of 3.67. On their own k-mesh, these sums have 0.22 states per eV and atom at the Fermi level.", "The resistivity times λ is 18.1 × 10⁻¹⁶ Ω m² in the ab plane and 43.7 along c, with a harmonic mean of 22.5."]}, "run_times": {"this_property": ["r²SCAN single point with band energies (10 atoms, 288 k-points, bands at 65 k-points): 18 s on 4 vCPUs (AMD EPYC).", "r²SCAN single point with band energies, 2 runs (10 atoms, 288 k-points): 11 s (bands at 157 k-points) and 15 s (bands at 320 k-points) on 16 vCPUs (AMD EPYC).", "BoltzTraP2, band interpolation and Boltzmann transport, 2 runs (10 atoms, 5 bands): 5 s (65 irreducible k-points) and 6 s (157 irreducible k-points) on 4 vCPUs.", "Together these used 8.9 vCPU-minutes."]}}